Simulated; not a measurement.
{"material": "Pm-3m CoAl(111) on R-3m YOF(0001)", "family": "metals on semiconductors and insulators", "design": {"substrate": "YOF", "film": "CoAl", "fit": 1}, "method": "One abrupt interface between two stoichiometric slabs in vacuum, at 0 K, with the film strained to the substrate. Indices are on the axes of each space group's standard setting. Each crystal was relaxed beforehand in r²SCAN+rVV10 in VASP. The learned potential PET-MAD ranked its faces and endings, and with D3 chose the arrangement, and but for magnetic metals and some other magnets set the film's thinning and inner displacements and each slab's far face, which DFT holds as they are. r²SCAN+rVV10 in our DFT code (PAW, 480 eV, dipole correction) relaxed up to 6 Å on each side of the interface, and the same atoms of each slab alone, for up to three pairs of endings. The values are those of the pair with the highest work of separation less the cost of its two cuts, which is the potential's less what the bare slabs gain in DFT. Band edges are those of the unstrained bulk crystals in HSE06, plus any spin–orbit shift from r²SCAN in VASP, lined up by the atoms' potentials in each slab's middle, and followed to the interface along any field there.", "check_against_measurements": {"summary": "The barriers were compared with published measurements on 249 pairs, whatever face was measured and with a pair's two barriers related by its measured gap, and were 0.45 eV off for electrons and 0.53 for holes (root mean square), with the largest misses on wide gaps. Their differences between two substrates under one metal beat predicting none, though for electrons only narrowly without the gaps of over 5 eV, but those between two metals on one substrate didn't: they were 0.44 eV off against 0.38, though 70% of those measured at 0.2 eV or more had the right sign. The works were compared with those of 62 pairs, mostly from liquid drops on ceramics or glass and then raised by 28% (the median by which the solid metals' calculated surface energies exceed their liquids' measured surface tensions), and were 0.76 J/m² too high on average, most of all on nitrides, SiC and diamond, and their differences were worse than predicting none (1.04 against 0.54 J/m²). The dipole is unchecked. Where two metals' barriers were calculated to differ by 0.65 eV or more, the measured difference was typically a third of that, so a ranking of metals is the calculation's, and may not hold in real contacts. The 25 electron barriers that were calculated at 0.6 eV or less, with 1.5 eV or more for holes, were 0.5 eV too low on average. About a fifth of the library was added after this comparison: most of its magnets, ordered alloys and semimetals, every crystal of over 24 atoms, and those with Pr, Nd or a noble gas. Eleven electron barriers with those metals, seven of them Cr's, were then 0.77 eV off, or 0.43 without Cr on BN, which was 2.2 eV too low. Three more were stopped unfinished.", "properties": {"electron barrier": {"bar": "missed, with an error in a change of substrate of 0.63 eV, against a bar of 0.40 and 1.31 for predicting no change", "least_change_taken_as_resolved": "0.65 eV"}, "hole barrier": {"bar": "missed, with an error in a change of substrate of 0.80 eV, against a bar of 0.40 and 1.71 for predicting no change", "least_change_taken_as_resolved": "0.8 eV"}}, "failed": {"a barrier's change between two metals on one substrate": "an error of 0.44 eV, against a bar of 0.40 and 0.38 for predicting no change", "work of separation": "an error in a change of 1.04 J/m², against a bar of 0.45 and 0.54 for predicting no change"}}, "known_limit": "Against measurements of liquid metals on crystals with a gap, this method's works of separation did worse than predicting no change. They are those of ideal, clean faces, and can be many times the measured ones, above all on diamond, SiC and nitrides. Our DFT code often warns that a k-mesh, which is shifted off Γ, lacks the crystal's symmetry. For 107 bulk crystals with that warning, the HSE06 gaps were within 0.1 eV of VASP's. Its effect on the slabs is untested.", "warnings": ["Nothing tests how far the two crystals would react in time, or whether this interface could be grown. Other faces, endings or oxygen contents can give very different values."], "substrate": {"formula": "YOF", "space_group": "R-3m", "lattice_lengths_A": [3.786, 3.786, 18.832], "face": "(0001)", "cells_in_the_ending": 1, "outer_planes_before_relaxing": "F, Y at 1.0 Å, O at 1.6 Å", "on_the_relaxed_bare_face": "each element's outermost atom lies at a depth of 0.0 Å for F, 1.1 Å for Y and 1.6 Å for O", "hse06_gap_eV": 6.66, "r2scan_rvv10_gap_without_spin_orbit_coupling_eV": 5.47, "spin_orbit_coupling_included": true, "bare_ionisation_energy_eV": 7.53, "bare_electron_affinity_eV": 0.87}, "film": {"formula": "CoAl", "space_group": "Pm-3m", "lattice_lengths_A": [2.817, 2.817, 2.817], "face": "(111)", "cells_in_the_ending": 1, "outer_planes_before_relaxing": "Al, Co at 0.8 Å, Al at 1.6 Å, Co at 2.4 Å", "on_the_relaxed_bare_face": "each element's outermost atom lies at a depth of 0.0 Å for Al and 1.0 Å for Co", "note": "The lattice lengths are the unstrained crystal's, and the bare levels the strained film's.", "bare_work_function_eV": 4.52}, "fit": "1 cell of CoAl(111) on 1 of YOF(0001), with [01-1] along [1-210], in 12.4 Å² and 34 atoms; the film is strained by −5.0% and −5.0% in the plane and +2.3% along its normal", "values": {"electron_barrier_eV": 2.03, "hole_barrier_eV": 4.63, "work_of_separation_J_per_m2": 1.12, "shortest_distance_across_A": 1.91, "interface_dipole_eV": 1.62}, "standard_errors": {}, "definitions": {"electron_barrier_eV": "The substrate's conduction edge less the Fermi level.", "hole_barrier_eV": "The Fermi level less the substrate's valence edge.", "work_of_separation_J_per_m2": "The energy to part the interface into two relaxed slabs, with the film still strained.", "shortest_distance_across_A": "The shortest distance between an atom of the substrate and one of the film.", "interface_dipole_eV": "How far joining raises the film's levels against the substrate's, from where a common vacuum level puts them."}, "search": ["the learned potential PET-MAD, with D3's dispersion, relaxed 32 placings of 2 pairs of endings, and has a work of separation of 1.55 J/m² for this one", "YOF ends, before relaxing and in one cell of its face, in F, Y at 1.0 Å, O at 1.6 Å", "CoAl ends, before relaxing and in one cell of its face, in Al, Co at 0.8 Å, Al at 1.6 Å, Co at 2.4 Å"], "other_endings": ["in the same DFT with CoAl ending in Co, Al at 0.8 Å, Co at 1.6 Å, Al at 2.4 Å, which ranks 0.05 J/m² behind: electron barrier 2.39 eV, hole barrier 4.27 eV, dipole +1.21 eV and work of separation 1.05 J/m², with a bare work function of 4.48 eV for CoAl and Co–F nearest across (its joined cell's furthest atom, of F, moved 0.09 Å)"], "bonding": "shortest distance across 1.91 Å (Al–F, the film's atom first); contacts within 1.17 times their covalent radii and 0.7 Å of both atoms' shortest: Al–F 8.1 per nm² at 1.91 Å", "structure": {"cell_A": [[3.786, 0.0, 0.0], [-1.893, 3.279, 0.0], [0.0, 0.0, 46.08]], "symbols": "F Y O O Y F F Y O O Y F F Y O O Y F Co Al Co Al Co Al Co Al Co Al Co Al Co Al Co Al", "substrate_atoms": 18, "positions_from_the_learned_potential_A": [[1.9, 1.1, 7.13], [0.0, 2.19, 8.19], [0.0, 0.0, 8.76], [0.0, 2.19, 10.45], [3.79, 0.0, 11.01], [1.89, 1.09, 12.07], [1.89, 3.28, 13.43], [1.89, 1.09, 14.47], [0.0, 2.19, 15.03], [1.89, 1.09, 16.74], [0.0, 2.19, 17.3], [0.0, 0.0, 18.35], [0.0, 2.19, 19.76], [0.0, 0.0, 20.73], [1.89, 1.09, 21.33], [0.0, 0.0, 23.06], [1.89, 1.1, 23.55], [0.0, 2.19, 24.67], [0.0, 2.19, 38.95], [0.0, 0.01, 38.27], [1.9, 1.1, 37.37], [0.0, 2.19, 36.58], [0.0, 0.01, 35.71], [1.9, 1.1, 34.92], [0.0, 2.19, 34.08], [0.0, 0.01, 33.26], [1.9, 1.1, 32.43], [0.0, 2.19, 31.6], [0.0, 0.01, 30.79], [1.9, 1.1, 29.94], [0.0, 2.19, 29.15], [0.0, 0.01, 28.21], [1.9, 1.1, 27.54], [0.0, 2.19, 26.56]], "relaxed_positions_A": [[1.9, 1.1, 7.13], [0.0, 2.19, 8.19], [0.0, 0.0, 8.76], [0.0, 2.19, 10.45], [3.79, 0.0, 11.01], [1.89, 1.09, 12.07], [1.89, 3.28, 13.43], [1.89, 1.09, 14.47], [0.0, 2.19, 15.03], [1.89, 1.09, 16.74], [0.0, 2.19, 17.3], [0.0, 0.0, 18.35], [-0.0, 2.19, 19.71], [-0.0, 0.0, 20.76], [1.89, 1.09, 21.32], [-0.0, 0.0, 23.03], [1.89, 1.09, 23.59], [-0.0, 2.19, 24.56], [0.01, 2.18, 38.9], [0.01, -0.0, 38.22], [1.9, 1.09, 37.32], [0.01, 2.18, 36.53], [0.01, -0.0, 35.67], [1.9, 1.09, 34.87], [0.01, 2.18, 34.03], [0.01, -0.0, 33.21], [1.9, 1.09, 32.38], [0.01, 2.18, 31.53], [0.01, -0.0, 30.72], [1.9, 1.09, 29.85], [0.0, 2.19, 29.07], [0.01, -0.0, 28.1], [1.9, 1.09, 27.42], [-0.0, 2.19, 26.47]], "largest_force_eV_per_A": 0.015}, "run_times": ["structure search with the learned potential PET-MAD and D3 (34 atoms): 118 s on 16 vCPUs (AMD EPYC).", "r²SCAN+rVV10 potentials and edges of a bulk crystal in our DFT code (6 atoms): 11 s on 16 vCPUs (AMD EPYC).", "HSE06 band edges of a bulk crystal in our DFT code (6 atoms): 9 s on 16 vCPUs (AMD EPYC).", "r²SCAN+rVV10 relaxation of a slab in our DFT code, 5 runs (16 to 34 atoms): 18 to 158 s each on 16 vCPUs (AMD EPYC, Intel Xeon).", "r²SCAN+rVV10 single point of a slab in our DFT code, 5 runs (16 to 34 atoms): 13 to 79 s each on 16 vCPUs (AMD EPYC, Intel Xeon)."]}